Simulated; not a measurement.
{"formula": "Ba2SrRuO6", "space_group": "I4/m", "property": "dielectric response", "method": {"name": "PBEsol+U (U = 3.5 eV on Ru) perturbation theory, at 0 K", "program": "dft", "known_error": "In our tests of PBEsol on magnetic insulators, nearly all with a U, the electronic permittivity was typically 17% above the measured one (17 crystals, whose mean errors ran from 5 to 40%), and the static one typically 15% off, mostly too high, and at worst by about 43% (19, many measured at room temperature), but no tested crystal had a moment on a 4d or 5d metal."}, "notes": ["HSE06, or a U, can also open a gap in a crystal that is really a metal, and an insulator's response then doesn't apply to it.", "The remaining notes are on the crystal's structure and ground state.", "Without a U, r²SCAN can turn an insulating oxide or halide with moments into a metal.", "r²SCAN can give a metal moments that are too large, or that the real one lacks, and can choose the wrong order."], "caution": "Some of these results are doubtful; see the notes after them.", "structure": {"cell": {"a": 5.974, "c": 8.695}, "sites": [["Ba", "4d", 0, 0.5, 0.25], ["Sr", "2a", 0, 0, 0], ["Ru", "2b", 0, 0, 0.5], ["O", "4e", 0, 0, 0.276], ["O", "8h", 0.2306, 0.3295, 0]], "relaxed_in": "r²SCAN", "starting_structure": "a guess, made by putting other elements into another crystal's structure, and relaxing or resizing it with learned potentials"}, "values": {"static_permittivity": null, "electronic_permittivity": null, "ionic_permittivity": null, "refractive_index": null, "principal_refractive_indices": null, "birefringence": null, "reflectance_below_the_gap": null, "electronic_polarisability_Å3_per_formula_unit": null, "static_permittivity_tensor": null, "electronic_permittivity_tensor": null, "born_charges_e": null, "infrared_active_frequencies_cm-1": null, "permittivity_that_each_adds": null, "other_optical_frequencies_cm-1": null, "highest_polar_longitudinal_frequency_cm-1": null}, "ground_state": {"method": "r²SCAN", "program": "dft", "energy_above_hull_meV_per_atom": 2, "magnetic_order": "ferromagnetic", "kind_of_order_is_decided_in_this_method": false}, "notes_on_the_results": {"notes": ["No permittivity is given. In r²SCAN the gap is under 0.3 eV, so the crystal was relaxed again in PBEsol+U, with a U of 3.5 eV on Ru. These results are for that crystal, and the structure that is given is the one from which it began. The new cell is 2.0% smaller, with the space group P-1. Any axes, sites and symmetries in these results are that group's. In PBEsol+U the crystal has no gap, so it screens a steady field completely.", "The crystal has no gap in r²SCAN, and a separate run found one of 0.60 eV in HSE06.", "The remaining notes are on the crystal's structure and ground state.", "The crystal's relaxation began in space group R-3 with 10 atoms in the primitive cell, and didn't keep that symmetry, though it ended within 0.03 Å of some that it had lacked.", "The magnetic order is undecided, since the lowest states are too close to rank with confidence.", "The ground state leaves out spin–orbit coupling, which is strong on Ru, and can change or remove the moments, and with them the order and any gap."]}, "run_times": {"this_property": ["PBEsol+U single point, 12 runs (20 atoms, spin-polarised): from 15 s (24 k-points, light settings) to 42 s (36 k-points) on 4 vCPUs (AMD EPYC), summing to 5.8 min.", "PBEsol+U single point, 2 runs (spin-polarised): 22 s (10 atoms, 648 k-points) and 52 s (20 atoms, 288 k-points) on 16 vCPUs (AMD EPYC).", "PBEsol+U search for the lowest filling of the orbitals, 2 runs (20 atoms, 8 k-points, spin-polarised, light settings): 26 s to 3.3 min each on 4 vCPUs (AMD EPYC).", "PBEsol+U relaxation (20 atoms, 140 k-points, spin-polarised, 16 steps): 2.4 min on 16 vCPUs (AMD EPYC).", "PBEsol+U single point with band energies, 3 runs (10 atoms, 648 k-points, spin-polarised): from 26 s (bands at 45 k-points) to 44 s (bands at 722 k-points) on 16 vCPUs (AMD EPYC), summing to 99 s.", "Together these used 2.1 vCPU-hours."]}}